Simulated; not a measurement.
{"material": "P-3m1 Ge₂Sb₂Te₅(0001) on R-3c Al₂O₃(0001)", "family": "junctions of semiconductors and insulators", "design": {"substrate": "Al2O3", "film": "Ge2Sb2Te5", "fit": 1}, "method": "One abrupt interface between two stoichiometric slabs in vacuum, at 0 K, with the film strained to the substrate. Indices are on the axes of each space group's standard setting. Each crystal was relaxed beforehand in r²SCAN+rVV10 in VASP. The learned potential PET-MAD ranked its faces and endings, and with D3 chose the arrangement, and but for magnetic metals and some other magnets set the film's thinning and inner displacements and each slab's far face, which DFT holds as they are. r²SCAN+rVV10 in our DFT code (PAW, 480 eV, dipole correction) relaxed up to 6 Å on each side of the interface, and the same atoms of each slab alone, for up to three pairs of endings. The values are those of the pair with the highest work of separation less the cost of its two cuts, which is the potential's less what the bare slabs gain in DFT. Band edges are those of the unstrained bulk crystals in HSE06, plus any spin–orbit shift from r²SCAN in VASP, lined up by the atoms' potentials in each slab's middle, and followed to the interface along any field there.", "check_against_measurements": {"summary": "The valence offsets were compared with published measurements on 103 pairs, whatever face was measured, and the conduction offsets on 40, many of them derived from measured gaps. They were 0.91 and 0.93 eV off (root mean square). Half of the valence offsets were within 0.38 eV, but 19 missed by over 1 eV, and the worst by 3.9 eV. Sorted afterwards, those with a face that is said to be made neutral by a partly filled plane, or with a warning of a field, did no better than predicting no change, and those with a gap of over 6 eV were about 1.2 eV off. The work and the dipole are unchecked. About a fifth of the library was added after this comparison: most of its magnets, ordered alloys and semimetals, every crystal of over 24 atoms, and those with Pr, Nd or a noble gas.", "properties": {"valence offset": {"bar": "missed, with a mean error in a change of 0.92 eV, against a bar of 0.35 and 1.76 for predicting no change", "least_change_taken_as_resolved": "0.95 eV"}, "conduction offset": {"bar": "missed, with a mean error in a change of 0.70 eV, against a bar of 0.35 and 1.42 for predicting no change", "least_change_taken_as_resolved": "0.95 eV"}}}, "known_limit": "Our DFT code often warns that a k-mesh, which is shifted off Γ, lacks the crystal's symmetry. For 107 bulk crystals with that warning, the HSE06 gaps were within 0.1 eV of VASP's. Its effect on the slabs is untested.", "warnings": ["Spin–orbit coupling may close or invert Ge₂Sb₂Te₅'s gap, which these edges don't allow for, so they may be out by a few tenths of an eV.", "Ge₂Sb₂Te₅ is a small ordered cell, which stands for a crystal whose mixed atoms are usually disordered. Its gap and band edges may differ from a random one's by a few tenths of an eV.", "Nothing tests how far the two crystals would react in time, or whether this interface could be grown. Other faces, endings or oxygen contents can give very different values."], "substrate": {"formula": "Al2O3", "space_group": "R-3c", "lattice_lengths_A": [4.749, 4.749, 12.952], "face": "(0001)", "cells_in_the_ending": 1, "outer_planes_before_relaxing": "Al, O₃ at 0.8 Å, Al at 1.7 Å, Al at 2.2 Å", "on_the_relaxed_bare_face": "each element's outermost atom lies at a depth of 0.0 Å for Al and 0.2 Å for O", "hse06_gap_eV": 8.2, "r2scan_rvv10_gap_without_spin_orbit_coupling_eV": 7.18, "spin_orbit_coupling_included": false, "bare_ionisation_energy_eV": 7.6, "bare_electron_affinity_eV": -0.6}, "film": {"formula": "Ge2Sb2Te5", "space_group": "P-3m1", "lattice_lengths_A": [4.243, 4.243, 17.33], "face": "(0001)", "cells_in_the_ending": 1, "outer_planes_before_relaxing": "Te, Sb at 1.7 Å", "on_the_relaxed_bare_face": "each element's outermost atom lies at a depth of 0.0 Å for Te, 1.8 Å for Sb and 5.5 Å for Ge", "note": "The lattice lengths are the unstrained crystal's, and the bare levels the strained film's.", "hse06_gap_eV": 0.33, "r2scan_rvv10_gap_without_spin_orbit_coupling_eV": 0.37, "spin_orbit_coupling_included": true, "bare_ionisation_energy_eV": 4.52, "bare_electron_affinity_eV": 4.19}, "fit": "4 cells of Ge₂Sb₂Te₅(0001) on 3 of Al₂O₃(0001), with [1-210] along [10-10], in 58.6 Å² and 192 atoms; the film is strained by −3.1% and −3.1% in the plane and +3.1% along its normal", "values": {"valence_offset_eV": 2.4, "conduction_offset_eV": -5.46, "work_of_separation_J_per_m2": 0.43, "shortest_distance_across_A": 2.98, "interface_dipole_eV": -0.68, "alignment": "straddling (type I), with the lower conduction edge in Ge₂Sb₂Te₅ and the higher valence edge in Ge₂Sb₂Te₅"}, "standard_errors": {}, "definitions": {"valence_offset_eV": "The film's valence edge less the substrate's.", "conduction_offset_eV": "The film's conduction edge less the substrate's.", "work_of_separation_J_per_m2": "The energy to part the interface into two relaxed slabs, with the film still strained.", "shortest_distance_across_A": "The shortest distance between an atom of the substrate and one of the film.", "interface_dipole_eV": "How far joining raises the film's levels against the substrate's, from where a common vacuum level puts them."}, "search": ["the learned potential PET-MAD, with D3's dispersion, relaxed 32 placings, and has a work of separation of 0.49 J/m² for this one", "Al₂O₃ ends, before relaxing and in one cell of its face, in Al, O₃ at 0.8 Å, Al at 1.7 Å, Al at 2.2 Å", "Ge₂Sb₂Te₅ ends, before relaxing and in one cell of its face, in Te, Sb at 1.7 Å"], "other_endings": [], "bonding": "shortest distance across 2.98 Å (Te–Al, the film's atom first); contacts within 1.17 times their covalent radii and 0.7 Å of both atoms' shortest: Te–Al 3.4 per nm² at 2.98 Å", "structure": {"cell_A": [[0.0, 8.226, 0.0], [-7.124, -4.113, 0.0], [0.0, 0.0, 64.0]], "symbols": "Al O O O Al Al O O O Al Al O O O Al Al O O O Al Al O O O Al Al O O O Al Al O O O Al Al O O O Al Al O O O Al Al O O O Al Al O O O Al Al O O O Al Al O O O Al Al O O O Al Al O O O Al Al O O O Al Al O O O Al Al O O O Al Al O O O Al Al O O O Al Al O O O Al Al O O O Al Al O O O Al Al O O O Al Te Sb Te Ge Te Ge Te Sb Te Te Sb Te Ge Te Ge Te Sb Te Te Sb Te Ge Te Ge Te Sb Te Te Sb Te Ge Te Ge Te Sb Te Te Sb Te Ge Te Ge Te Sb Te Te Sb Te Ge Te Ge Te Sb Te Te Sb Te Ge Te Ge Te Sb Te Te Sb Te Ge Te Ge Te Sb Te", "substrate_atoms": 120, "positions_from_the_learned_potential_A": [[-4.75, 2.74, 6.54], [-3.95, 1.27, 6.74], [-3.87, 4.17, 6.74], [-1.68, 2.78, 6.74], [-2.37, 1.37, 7.62], [-7.12, 4.11, 7.88], [-3.11, 0.09, 8.88], [-0.9, 1.37, 8.88], [-3.11, 2.65, 8.88], [-4.75, 2.74, 9.76], [-2.37, 1.37, 10.21], [-4.02, 4.0, 11.06], [-6.2, 2.74, 11.06], [-4.02, 1.48, 11.06], [-2.37, 4.11, 11.9], [-4.75, 2.74, 12.38], [-3.1, 2.85, 13.22], [-5.67, 4.11, 13.22], [-0.73, 1.26, 13.22], [-2.37, 1.37, 14.06], [-4.75, 0.0, 14.54], [-1.65, 2.63, 15.38], [-3.83, 1.37, 15.38], [-1.65, 0.11, 15.38], [-4.75, 2.74, 16.22], [-2.37, 1.37, 16.7], [-5.48, 1.48, 17.54], [-3.29, 2.74, 17.54], [-5.48, 4.0, 17.54], [-2.37, 4.11, 18.39], [-4.75, 2.75, 18.86], [-4.01, 1.27, 19.69], [-3.85, 4.13, 19.7], [-1.64, 2.84, 19.69], [-2.37, 1.37, 20.68], [-4.75, 0.01, 20.98], [-3.17, 0.1, 21.82], [-0.87, 1.31, 21.81], [-3.07, 2.7, 21.81], [-4.73, 2.76, 22.22], [-7.12, -1.37, 6.54], [-6.32, -2.84, 6.74], [-6.25, 0.06, 6.74], [-4.05, -1.33, 6.74], [-4.75, 5.48, 7.62], [-2.37, 4.11, 7.88], [-5.49, 4.2, 8.88], [-3.27, 5.48, 8.88], [-5.49, -1.46, 8.88], [-7.12, -1.37, 9.76], [-4.75, -2.74, 10.21], [-6.4, -0.11, 11.06], [-1.45, 2.74, 11.06], [-6.4, -2.63, 11.06], [-4.75, -0.0, 11.9], [-7.12, -1.37, 12.38], [-5.48, -1.26, 13.22], [-0.92, 4.11, 13.22], [-3.1, 5.37, 13.22], [-4.75, 5.48, 14.06], [-7.12, 4.11, 14.54], [-4.02, -1.48, 15.38], [-6.2, -2.74, 15.38], [-4.02, 4.22, 15.38], [-0.0, 2.74, 16.22], [-4.75, 5.48, 16.7], [-0.73, 1.48, 17.54], [-5.67, -1.37, 17.54], [-0.73, 4.0, 17.54], [-4.75, 0.0, 18.4], [-7.12, -1.37, 18.86], [-6.37, -2.84, 19.7], [-6.22, 0.01, 19.72], [-4.02, -1.28, 19.7], [-4.75, 5.48, 20.72], [-0.0, 8.21, 20.98], [-5.55, 4.21, 21.87], [-3.24, 5.42, 21.86], [-5.45, -1.4, 21.87], [-7.12, -1.4, 22.22], [-2.37, -1.37, 6.54], [-1.57, 5.38, 6.74], [-1.5, 0.06, 6.74], [-6.43, 2.78, 6.74], [-7.12, 1.37, 7.62], [-4.75, -0.0, 7.88], [-0.74, 4.2, 8.88], [-5.65, 1.37, 8.88], [-0.74, 6.76, 8.88], [-2.37, 6.85, 9.76], [-0.0, 5.48, 10.21], [-1.65, -0.11, 11.06], [-3.83, -1.37, 11.06], [-1.65, 5.6, 11.06], [-0.0, 8.23, 11.9], [-2.37, 6.85, 12.38], [-0.73, 6.97, 13.22], [-3.29, -0.0, 13.22], [-5.48, 1.26, 13.22], [-0.0, 5.48, 14.06], [-2.37, 4.11, 14.54], [-6.4, 2.63, 15.38], [-1.45, 5.48, 15.38], [-6.4, 0.11, 15.38], [-2.37, 6.85, 16.22], [-7.12, 1.37, 16.7], [-3.1, 5.6, 17.54], [-0.92, 6.85, 17.54], [-3.1, -0.11, 17.54], [-0.0, 0.0, 18.39], [-2.38, 6.85, 18.86], [-1.63, 5.38, 19.72], [-1.47, 0.0, 19.69], [-6.4, 2.83, 19.72], [-7.12, 1.37, 20.74], [-2.36, 4.12, 20.98], [-0.79, 4.19, 21.88], [-5.61, 1.33, 21.88], [-0.72, 6.82, 21.88], [-2.4, -1.36, 22.22], [-1.17, 3.32, 57.46], [-2.35, 1.26, 55.69], [-3.55, 3.31, 53.61], [-1.17, 3.31, 51.9], [-2.36, 1.26, 50.14], [-3.54, 3.31, 48.37], [-1.17, 3.31, 46.66], [-2.36, 1.26, 44.56], [-3.54, 3.31, 42.8], [-1.17, 3.31, 39.59], [-2.35, 1.25, 37.83], [-3.55, 3.31, 35.74], [-1.17, 3.31, 34.03], [-2.36, 1.26, 32.26], [-3.54, 3.31, 30.49], [-1.13, 3.29, 28.75], [-2.34, 1.25, 26.58], [-3.63, 3.29, 24.91], [-4.73, 5.37, 57.46], [-5.92, 3.32, 55.69], [-7.11, -2.86, 53.61], [-4.73, 5.36, 51.9], [-5.92, 3.31, 50.14], [-7.1, -2.86, 48.37], [-4.73, 5.37, 46.66], [-5.92, 3.31, 44.56], [-7.11, -2.86, 42.8], [-4.73, 5.37, 39.59], [-5.92, 3.31, 37.83], [-7.11, -2.86, 35.74], [-4.73, 5.36, 34.03], [-5.92, 3.31, 32.26], [-7.1, -2.86, 30.49], [-4.73, 5.37, 28.81], [-5.86, 3.26, 26.74], [-7.09, -2.76, 24.89], [-1.17, 7.43, 57.46], [-2.35, 5.37, 55.69], [-3.55, -0.8, 53.61], [-1.17, 7.42, 51.9], [-2.36, 5.37, 50.14], [-3.54, -0.8, 48.37], [-1.17, 7.42, 46.66], [-2.36, 5.37, 44.56], [-3.54, -0.8, 42.8], [-1.17, 7.42, 39.59], [-2.35, 5.37, 37.83], [-3.55, -0.8, 35.74], [-1.17, 7.42, 34.03], [-2.36, 5.37, 32.26], [-3.54, -0.8, 30.49], [-1.21, 7.41, 28.75], [-2.33, 5.44, 26.72], [-3.48, -0.85, 24.9], [-4.73, 1.26, 57.46], [-5.92, -0.8, 55.69], [-7.11, 1.26, 53.61], [-4.73, 1.25, 51.9], [-5.92, -0.8, 50.14], [-7.1, 1.25, 48.37], [-4.73, 1.25, 46.66], [-5.92, -0.8, 44.56], [-7.11, 1.26, 42.8], [-4.73, 1.26, 39.59], [-5.92, -0.8, 37.83], [-7.11, 1.25, 35.74], [-4.73, 1.25, 34.03], [-5.92, -0.8, 32.26], [-7.1, 1.25, 30.49], [-4.73, 1.31, 28.75], [-6.0, -0.82, 26.73], [-7.1, 1.27, 24.98]], "relaxed_positions_A": [[-4.75, 2.74, 6.54], [-3.95, 1.27, 6.74], [-3.87, 4.17, 6.74], [-1.68, 2.78, 6.74], [-2.37, 1.37, 7.62], [-7.12, 4.11, 7.88], [-3.11, 0.09, 8.88], [-0.9, 1.37, 8.88], [-3.11, 2.65, 8.88], [-4.75, 2.74, 9.76], [-2.37, 1.37, 10.21], [-4.02, 4.0, 11.06], [-6.2, 2.74, 11.06], [-4.02, 1.48, 11.06], [-2.37, 4.11, 11.9], [-4.75, 2.74, 12.38], [-3.1, 2.85, 13.22], [-5.67, 4.11, 13.22], [-0.73, 1.26, 13.22], [-2.37, 1.37, 14.06], [-4.75, 0.0, 14.54], [-1.65, 2.63, 15.38], [-3.83, 1.37, 15.38], [-1.65, 0.11, 15.38], [-4.75, 2.74, 16.22], [-2.37, 1.37, 16.7], [-5.48, 1.48, 17.54], [-3.29, 2.74, 17.54], [-5.48, 4.0, 17.54], [-2.37, 4.11, 18.38], [-4.75, 2.75, 18.85], [-4.02, 1.27, 19.7], [-3.85, 4.12, 19.71], [-1.63, 2.84, 19.71], [-2.38, 1.37, 20.68], [-4.75, 0.01, 20.97], [-3.17, 0.11, 21.83], [-0.88, 1.31, 21.84], [-3.07, 2.7, 21.82], [-4.73, 2.75, 22.16], [-7.12, -1.37, 6.54], [-6.32, -2.84, 6.74], [-6.25, 0.06, 6.74], [-4.05, -1.33, 6.74], [-4.75, 5.48, 7.62], [-2.37, 4.11, 7.88], [-5.49, 4.2, 8.88], [-3.27, 5.48, 8.88], [-5.49, -1.46, 8.88], [-7.12, -1.37, 9.76], [-4.75, -2.74, 10.21], [-6.4, -0.11, 11.06], [-1.45, 2.74, 11.06], [-6.4, -2.63, 11.06], [-4.75, 0.0, 11.9], [-7.12, -1.37, 12.38], [-5.48, -1.26, 13.22], [-0.92, 4.11, 13.22], [-3.1, 5.37, 13.22], [-4.75, 5.48, 14.06], [-7.12, 4.11, 14.54], [-4.02, -1.48, 15.38], [-6.2, -2.74, 15.38], [-4.02, 4.22, 15.38], [0.0, 2.74, 16.22], [-4.75, 5.48, 16.7], [-0.73, 1.48, 17.54], [-5.67, -1.37, 17.54], [-0.73, 4.0, 17.54], [-4.74, 0.0, 18.38], [-7.12, -1.37, 18.84], [-6.38, -2.83, 19.72], [-6.23, -0.0, 19.73], [-4.02, -1.28, 19.71], [-4.74, 5.48, 20.72], [-0.0, 8.22, 20.98], [-5.56, 4.21, 21.87], [-3.24, 5.42, 21.87], [-5.43, -1.4, 21.88], [-7.12, -1.38, 22.02], [-2.37, -1.37, 6.54], [-1.57, 5.38, 6.74], [-1.5, 0.06, 6.74], [-6.43, 2.78, 6.74], [-7.12, 1.37, 7.62], [-4.75, -0.0, 7.88], [-0.74, 4.2, 8.88], [-5.65, 1.37, 8.88], [-0.74, 6.76, 8.88], [-2.37, 6.85, 9.76], [-0.0, 5.48, 10.21], [-1.65, -0.11, 11.06], [-3.83, -1.37, 11.06], [-1.65, 5.6, 11.06], [0.0, 8.23, 11.9], [-2.37, 6.85, 12.38], [-0.73, 6.97, 13.22], [-3.29, 0.0, 13.22], [-5.48, 1.26, 13.22], [0.0, 5.48, 14.06], [-2.37, 4.11, 14.54], [-6.4, 2.63, 15.38], [-1.45, 5.48, 15.38], [-6.4, 0.11, 15.38], [-2.37, 6.85, 16.22], [-7.12, 1.37, 16.7], [-3.1, 5.6, 17.54], [-0.92, 6.85, 17.54], [-3.1, -0.11, 17.54], [-0.0, -0.0, 18.38], [-2.38, 6.85, 18.85], [-1.63, 5.39, 19.72], [-1.47, -0.0, 19.7], [-6.39, 2.84, 19.72], [-7.13, 1.38, 20.72], [-2.37, 4.12, 20.97], [-0.8, 4.21, 21.88], [-5.61, 1.32, 21.88], [-0.72, 6.82, 21.88], [-2.39, -1.36, 22.18], [-1.19, 3.26, 57.44], [-2.37, 1.2, 55.67], [-3.56, 3.25, 53.59], [-1.18, 3.25, 51.89], [-2.37, 1.2, 50.12], [-3.56, 3.25, 48.35], [-1.19, 3.25, 46.64], [-2.37, 1.2, 44.55], [-3.56, 3.25, 42.78], [-1.19, 3.25, 39.57], [-2.37, 1.2, 37.81], [-3.56, 3.25, 35.72], [-1.18, 3.25, 34.01], [-2.37, 1.2, 32.24], [-3.56, 3.25, 30.47], [-1.17, 3.21, 28.74], [-2.38, 1.18, 26.57], [-3.64, 3.22, 24.9], [-4.75, 5.31, 57.44], [-5.93, 3.26, 55.67], [-7.12, -2.92, 53.59], [-4.75, 5.31, 51.89], [-5.94, 3.25, 50.12], [-7.12, -2.92, 48.35], [-4.75, 5.31, 46.64], [-5.94, 3.25, 44.55], [-7.12, -2.92, 42.78], [-4.75, 5.31, 39.57], [-5.93, 3.25, 37.81], [-7.12, -2.92, 35.72], [-4.75, 5.31, 34.01], [-5.94, 3.25, 32.24], [-7.12, -2.92, 30.47], [-4.77, 5.28, 28.8], [-5.9, 3.23, 26.71], [-7.11, -2.92, 24.91], [-1.19, 7.37, 57.44], [-2.37, 5.31, 55.67], [-3.56, -0.86, 53.59], [-1.18, 7.36, 51.89], [-2.37, 5.31, 50.12], [-3.56, -0.86, 48.35], [-1.19, 7.36, 46.64], [-2.37, 5.31, 44.55], [-3.56, -0.86, 42.78], [-1.19, 7.37, 39.57], [-2.37, 5.31, 37.81], [-3.56, -0.86, 35.72], [-1.18, 7.36, 34.01], [-2.37, 5.31, 32.24], [-3.56, -0.86, 30.47], [-1.23, 7.34, 28.75], [-2.34, 5.38, 26.73], [-3.53, -0.94, 24.9], [-4.75, 1.2, 57.44], [-5.93, -0.86, 55.67], [-7.12, 1.2, 53.59], [-4.75, 1.19, 51.89], [-5.94, -0.86, 50.12], [-7.12, 1.19, 48.35], [-4.75, 1.2, 46.64], [-5.94, -0.86, 44.55], [-7.12, 1.2, 42.78], [-4.75, 1.2, 39.57], [-5.93, -0.86, 37.81], [-7.12, 1.2, 35.72], [-4.75, 1.19, 34.01], [-5.94, -0.86, 32.24], [-7.12, 1.19, 30.47], [-4.75, 1.19, 28.77], [-6.02, -0.86, 26.72], [-7.15, 1.17, 24.94]], "largest_force_eV_per_A": 0.046}, "run_times": ["structure search with the learned potential PET-MAD and D3 (192 atoms): 432 s on 16 vCPUs (Intel Xeon).", "r²SCAN+rVV10 potentials and edges of a bulk crystal in our DFT code, 2 runs (9 to 10 atoms): 8 to 9 s each on 16 vCPUs (AMD EPYC).", "HSE06 band edges of a bulk crystal in our DFT code, 2 runs (9 to 10 atoms): 17 to 20 s each on 16 vCPUs (AMD EPYC, Intel Xeon).", "r²SCAN+rVV10 relaxation of a slab in our DFT code, 3 runs (72 to 192 atoms): 37 to 1,090 s each on 16 vCPUs (AMD EPYC).", "r²SCAN+rVV10 single point of a slab in our DFT code, 3 runs (72 to 192 atoms): 51 to 466 s each on 16 vCPUs (AMD EPYC)."]}